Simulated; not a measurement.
{"property": "nucleation of a metal on a surface: a small cluster, flat against heaped", "metal": "Cu", "atoms": 5, "substrate": "TiN(111), with a full layer of O in the places of the next N, and H on one O in three", "series": ["Cu clusters on TiN(111), with a full layer of O in the places of the next N, and H on one O in three, by the number of atoms", "Clusters of 5 atoms on TiN(111), with a full layer of O in the places of the next N, and H on one O in three, by the metal", "Clusters of 5 Cu atoms, by the substrate"], "slab": "The slab was cut from the bulk crystal, with 7 atomic layers, of which 4 are Ti. The lowest 3 are held at the bulk's places. A held layer of O covers its back. Its cell has 112 atoms. The full, ordered layer is an idealised ending.", "method": "Plane-wave PAW DFT, with a dipole correction, a 3×3 k-mesh and 0.15 eV of Gaussian smearing, from which the energies are extrapolated to none. r²SCAN+rVV10 (cutoff 570 eV) chose the structures. RPBE (510 eV) and PBEsol (510 eV) relaxed those again wherever they give a value, with no wider search. All are on r²SCAN+rVV10's lattice. In the DFT code each final energy had a search for lower electronic states with collinear spins, which doesn't try every magnetic order. There is no spin–orbit, zero-point or thermal term, and no vibrations were calculated. The free atom is in each method's lowest state, which needn't be the real atom's.", "search": "The learned potentials PET-MAD-S v1.6.0 and PET-OMat-S v1.0.0 (with D3) and a third one relaxed 470 random, grown and altered starts, and any that split or came within 4.3 Å of its periodic image was dropped. r²SCAN+rVV10 at 450 eV on a 2×2 k-mesh shifted off Γ began to relax 19 of their low structures, and went on with 5, of which 3 had the full settings. A potential also chose some of the relaxations' steps, but every structure here ends on DFT's own forces (at most 0.06 eV/Å, or 0.08 in the other relaxed methods). In RPBE the lone adatom is a lower one, at another site or spin than the one that is printed, from a separate search for its diffusion in the same cell. The clusters had no such search, so that is left out of the agreement on the binding's sign.", "definitions": "A cluster is heaped if an atom sits on top of others, or stands over 1.2 Å above one and clearly further from the slab, so an upright one counts. Any other is called flat, and can be tilted, puckered or even three-dimensional. Either may be a saddle. One under which a bond of the slab has parted counts apart, as reacted. Reactions, alloying and defects weren't searched for. But for their difference, the energies are of the lower of flat and heaped, and a positive binding is a gain.", "known_errors": "This method missed our own marks against measurements. In r²SCAN+rVV10, dimers' binding on metals had a median error of 47% (0.09 eV; always guessing the measured median gives 34%), too strong in 6 of 14, with the right sign in 10 of 11 changes over 0.1 eV. Lone atoms' binding, nearly all on metals, had a median error of 26% (0.53 eV; always guessing the measured median gives 15%), too strong in 21 of 26, with the right sign in 48 of 62 changes over 0.1 eV. Whether the flat cluster of six is the lower gave the observed wetting in 50 of 59 pairs, and wrongly said 'wets' in 9 and 'does not wet' in 0, while guessing that metals alone are wetted gets 50. No nitride, silica or passivated face was among these. A search of twice the effort from another seed, on 25 random pairs of this sort, ended over 0.1 eV lower for 8 of 129 structures and as much higher for 1 (by at most 1.2 eV, or 11% of that one's binding against free atoms). It found 6 forms that the first hadn't, and missed 3. With a denser mesh (and a metal one layer thicker) or a wider sheet, the binding per atom of 12 clusters of four against free atoms moved by at most 0.09 eV (2%). Heaped less flat moved by at most 0.11 eV (10% of its mean size), but for one case whose new search missed the lowest heap, by 2.0 eV.", "doubts": ["Some of these results are doubtful; see the notes after them."], "note": "Its flat form's atoms differ in height by 1.1 Å, so that form isn't a level layer.", "energies_eV": {"heaped less flat, for the whole cluster (positive if flat is lower)": {"r²SCAN+rVV10": -0.21, "RPBE": -0.65, "PBEsol": -0.26}, "binding per atom, against lone adatoms": {"r²SCAN+rVV10": 1.32, "RPBE": 1.3, "PBEsol": 1.26}, "binding of the last atom, against a lone adatom": {"r²SCAN+rVV10": 1.98, "RPBE": 2.15, "PBEsol": 1.98}, "energy per atom over the bulk metal": {"r²SCAN+rVV10": 1.6, "RPBE": 1.25, "PBEsol": 1.57}, "binding per atom, against free atoms": {"r²SCAN+rVV10": 2.54, "RPBE": 1.79, "PBEsol": 2.5}, "binding against two clusters, of 3 and 2 atoms": {"r²SCAN+rVV10": 1.89, "RPBE": 1.35, "PBEsol": 1.82}}, "agreement_on_the_sign": {"heaped less flat, for the whole cluster (positive if flat is lower)": "all 3 methods agree", "binding per atom, against lone adatoms": "all 2 methods agree"}, "structures_in_r²SCAN+rVV10": {"surface_cell_ang": [[10.35, 0.0], [-5.17, 8.96]], "flat": {"shape": "three-dimensional", "raised_atoms": 0, "distances_between_neighbours_ang": [2.27, 2.27, 2.35, 2.35, 2.46, 2.46, 2.48], "each_atom's_nearest_in_the_slab_ang": ["O 1.98", "H 1.99", "O 1.99", "O 1.91", "O 1.91"], "heights_over_the_clean_slab's_highest_atom_but_H_ang": [1.81, 2.85, 1.81, 1.76, 1.76], "largest_move_of_a_slab_atom_but_H_ang": 0.1, "bader_charge_e": 0.83, "atoms'_Hirshfeld_moments_muB": [0.0, 0.0, 0.0, 0.0, 0.0], "moment_of_the_cell_muB": 0.0, "work_function_eV": 4.12, "binding_within_the_cluster_lifted_off_and_frozen_eV": 8.95, "binding_of_that_frozen_cluster_to_the_slab_eV": 3.54, "distance_to_its_periodic_image_ang": 6.3, "atoms_from_its_middle_ang": ["Cu -0.90 2.20 -0.19", "Cu -0.52 0.00 0.85", "Cu -0.90 -2.20 -0.19", "Cu 1.16 1.24 -0.24", "Cu 1.16 -1.24 -0.24"], "nearest_slab_atoms_ang": ["O 1.69 -1.48 -2.05", "O 1.69 1.48 -2.05", "O -0.97 2.98 -2.01", "O -0.97 -2.98 -2.01", "H -0.94 -0.01 -1.10", "O -0.98 0.00 -2.10", "Ti -0.06 1.54 -3.17", "Ti -0.06 -1.55 -3.17", "O -3.53 -1.49 -2.11", "O -3.53 1.49 -2.11", "H 1.62 -4.45 -1.02", "H 1.62 4.46 -1.02"]}, "heaped": {"shape": "three-dimensional", "raised_atoms": 2, "distances_between_neighbours_ang": [2.27, 2.28, 2.29, 2.35, 2.39, 2.4, 2.42], "each_atom's_nearest_in_the_slab_ang": ["H 3.49", "O 1.87", "O 1.89", "H 3.21", "O 1.89"], "heights_over_the_clean_slab's_highest_atom_but_H_ang": [3.72, 1.75, 1.81, 3.65, 1.76], "largest_move_of_a_slab_atom_but_H_ang": 0.07, "bader_charge_e": 0.69, "atoms'_Hirshfeld_moments_muB": [0.0, 0.0, 0.0, 0.0, 0.0], "moment_of_the_cell_muB": 0.0, "work_function_eV": 3.52, "binding_within_the_cluster_lifted_off_and_frozen_eV": 9.06, "binding_of_that_frozen_cluster_to_the_slab_eV": 3.64, "distance_to_its_periodic_image_ang": 5.9, "atoms_from_its_middle_ang": ["Cu -1.24 0.51 1.18", "Cu -2.14 -0.17 -0.79", "Cu 0.12 0.59 -0.73", "Cu 0.98 -0.45 1.11", "Cu 2.27 -0.48 -0.78"], "nearest_slab_atoms_ang": ["O -2.44 -0.60 -2.58", "O 2.79 -0.59 -2.59", "O 0.17 0.92 -2.59", "H -2.38 2.35 -1.57", "H 0.22 -2.04 -1.56", "H 2.76 2.39 -1.57", "O -2.41 2.40 -2.53", "Ti -1.53 0.87 -3.72", "O 0.17 -2.09 -2.53", "Ti 1.06 -0.55 -3.72"]}}, "lone_adatom": {"binding_against_the_free_atom_eV": {"r²SCAN+rVV10": 1.22, "RPBE": 0.49, "PBEsol": 1.25}, "in_r²SCAN+rVV10": {"each_atom's_nearest_in_the_slab_ang": ["O 1.92, O 1.92"], "heights_over_the_clean_slab's_highest_atom_but_H_ang": [1.16], "largest_move_of_a_slab_atom_but_H_ang": 0.11, "bader_charge_e": 0.61, "atoms'_Hirshfeld_moments_muB": [0.0], "moment_of_the_cell_muB": 0.0, "work_function_eV": 3.15}}, "free_atom's_unpaired_electrons": {"r²SCAN+rVV10": 1.0, "RPBE": 1.0, "PBEsol": 1.0}, "bulk_metal_cohesive_energy_eV": {"r²SCAN+rVV10": 4.14, "RPBE": 3.04, "PBEsol": 4.08}, "clean_slab_in_r²SCAN+rVV10": {"work_function_eV": 3.55}, "other_runs": "Those of the lone adatom, the clean slab and the other references are in this pair's record of two atoms, and each smaller cluster's in its own.", "notes_on_the_results": {"doubts": ["The intact adatom, and at least the dimer, are only metastable.", "The lone adatom is only metastable. A separate search found one that stretches or opens a bond of the surface, and is more strongly bound by 1.24 eV in r²SCAN+rVV10 (50% of its binding) and 1.43 eV in RPBE (74% of its binding)."]}, "run_times": ["relaxations with a learned potential, and not DFT, 5 runs (117 atoms): 1 to 33 s each on one shared H100.", "search for a cluster's structures on the learned potential PET-MAD-S v1.6.0 (117 atoms): 359 s on 8 vCPUs (Intel Xeon).", "search for a cluster's structures on the learned potential PET-OMat-S v1.0.0 (117 atoms): 246 s on 8 vCPUs (Intel Xeon).", "r²SCAN+rVV10 points of a first look at a cluster, in the DFT code, 5 runs (117 atoms): 159 to 202 s each on 8 vCPUs (AMD EPYC 9755, Intel Xeon).", "r²SCAN+rVV10 points of a first look at a cluster (first steps chosen on PET-MAD-S v1.6.0, corrected to them), in the DFT code, 6 runs (117 atoms): 167 to 238 s each on 8 vCPUs (AMD EPYC 9755, Intel Xeon).", "r²SCAN+rVV10 points of a first look at a cluster (first steps chosen on PET-OMat-S v1.0.0, corrected to them), in the DFT code, 8 runs (117 atoms): 145 to 226 s each on 8 vCPUs (AMD EPYC 9755, Intel Xeon).", "r²SCAN+rVV10 points that relax a cluster, in the DFT code (117 atoms): 156 s on 8 vCPUs (AMD EPYC 9755).", "r²SCAN+rVV10 points that relax a cluster, with the search for lower states (first steps chosen on PET-OMat-S v1.0.0, corrected to them), in the DFT code (117 atoms): 1,180 s on 32 vCPUs (AMD EPYC 9755).", "r²SCAN+rVV10 points that relax a cluster, with the search for lower states, in the DFT code (117 atoms): 1,025 s on 32 vCPUs (AMD EPYC 9755).", "r²SCAN+rVV10 points that relax a cluster, with the search for lower states (first steps chosen on PET-MAD-S v1.6.0, corrected to them), in the DFT code (117 atoms): 1,014 s on 32 vCPUs (AMD EPYC 9755).", "RPBE points that relax a cluster, with the search for lower states (first steps chosen on PET-OMat-S v1.0.0, corrected to them), in the DFT code (117 atoms): 427 s on 32 vCPUs (AMD EPYC 9755).", "PBEsol points that relax a cluster, with the search for lower states (first steps chosen on PET-OMat-S v1.0.0, corrected to them), in the DFT code (117 atoms): 550 s on 32 vCPUs (AMD EPYC 9755).", "r²SCAN+rVV10 single points of a cluster lifted off its slab, with the search for lower states, in the DFT code, 2 runs (5 atoms): 164 to 193 s each on 8 vCPUs (AMD EPYC 9755).", "RPBE points that relax a cluster, with the search for lower states (first steps chosen on PET-MAD-S v1.6.0, corrected to them), in the DFT code (117 atoms): 560 s on 32 vCPUs (AMD EPYC 9755).", "PBEsol points that relax a cluster, with the search for lower states (first steps chosen on PET-MAD-S v1.6.0, corrected to them), in the DFT code (117 atoms): 464 s on 32 vCPUs (AMD EPYC 9755)."]}